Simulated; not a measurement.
{"property": "local vibrational modes of a defect", "host": "cubic BN", "formula": "BN", "defect": "C on a site of N", "symbol": "C_N", "charge": "+1", "space_group_of_the_host": "F-43m", "series": ["Local modes of an atom on a site of N in cubic BN", "Local modes of C_N in cubic BN, by charge", "Local modes of C_N(+1) across hosts"], "method": "Every value is calculated by DFT, and not measured, in the plane-wave PAW program VASP 6.6.1, and is in the meta-GGA r²SCAN unless it's under another method's name. The cell has 96 sites, on the lattice of r²SCAN in our DFT code, with one mean-value k-point, a cutoff of 500 eV and the PAW files B_GW, C_GW_new and N_GW_new. Its charge has a uniform background, and its forces no correction for that. Each run began with a rough one in PBEsol, from neutral atoms, whose mismatch in charge can set off a BRMIX warning there. The form and spin that it starts from were the lowest at this charge in HSE06, in a search of many sites, shapes and spins in our DFT code, on an earlier build, in which this charge is stable for some Fermi levels. That leaves out states whose carrier spreads into the host's bands. Such a search misses a lower form in about 4% of cases. r²SCAN relaxed that start, and moved the light atom (C#1) by ±0.02 Å along three axes. The other force constants began as the perfect supercell's in r²SCAN, with guessed springs for new bonds. Those that a local mode needs were then calculated, by further moves along it, until at least 95% of it lay along calculated moves. That analysis is by our own code. To compare methods, the screened hybrid HSE06 and the GGAs PBEsol and RPBE were each set to relax the defect in that cell, and to move one light atom there along its stiffest axis. All keep that one lattice. Each method's own would change its values. There is no dispersion term, spin–orbit coupling, temperature or zero-point expansion of the lattice.", "lab_check": "For modes of heavier atoms, r²SCAN passed a check against 45 measured lines in semiconductors, with none in an oxide. It found no mode for one. Its harmonic values of the rest were 2.0% off on average and 9% at worst, and its changes between defects in one host were 8% off, with the right sign in 269 of the 270 that were over 3%. HSE06 was about 2% off, and PBEsol and RPBE 3 to 4% too low. Over both H and heavier atoms, 45 isotope shifts were 4.6% off. Most of the measured lines were read in abstracts, reviews and tables, and no mode in a gap of the host's bands was among them.", "known_error": "In 95 defects in oxides, nitrides and other crystals with wide gaps, a cell of about twice this size changed local modes by 0.5% on average and 2.6% at most, but for one that relaxed otherwise. A 2×2×2 k-mesh changed those of about 120 defects by 0.2% on average and 3% at most. Harder PAW files at 950 eV changed 115 defects' modes by 0.5% on average and 7% at most. Moving every atom changed three defects' by at most 0.2%. A mode near a band's edge can count as local in one cell and not in another, and one can be missed if it's weakly localised, above all in a gap, or if it lies mostly on a displaced neighbour. Under 1,000 cm⁻¹ HSE06's values, which come from its forces, are now and then rough. ", "definitions": "A local mode here lies outside the perfect crystal's phonon bands (over 1% above their top, or in a gap and 2.5% clear of them), and has at least 30% of its kinetic energy on the light atoms and their neighbours. The defect's other atoms may have modes of their own, which are given apart, and only where they were calculated and lie over 2% above the bands. The point group is that of the atoms within about 3 Å of the defect, to 0.05 Å. Modes that it makes degenerate are given as one, at their mean, since the cell's shape and its k-points can split them, and can lower the point group too. Wavenumbers are harmonic unless they're called anharmonic, and are for each element's commonest isotope. Whether a mode shows in infrared absorption or Raman scattering isn't calculated. A light atom's force constants and own wavenumbers are with every other atom held, along its three principal axes, and aren't lines of a spectrum. Its quartiles are those of the wavenumbers among which its kinetic energy along that axis is shared once all atoms move. Inside the host's bands these are rough, since they rest mostly on the perfect crystal's force constants, and are no sharp lines. A small v is a vacancy.", "notes": ["In the search this charge was not stable in r²SCAN, so it may not occur in equilibrium.", "In the search r²SCAN preferred a somewhat different structure, so in r²SCAN this one may be metastable.", "PBEsol has no values, as by our test it relaxed to another structure, or put the unpaired electrons elsewhere.", "RPBE has no values, as by our test it relaxed to another structure, or put the unpaired electrons elsewhere."], "structure_in_r²SCAN": {"shape": "One C lies on a 4-fold site of N, with 4 B at 1.55 to 2.02 Å.", "point_group": "C3v", "atoms_Å": {"C#1": "0.000 0.000 0.000", "B#2": "-1.059 0.798 0.796", "B#3": "0.786 -1.084 0.785", "B#4": "0.780 0.782 -1.094"}, "largest_force_left_eV/Å": 0.004}, "electrons_in_r²SCAN": {"net_spin_μB": 0, "least_gap_within_one_spin_at_the_k_point_eV": 0.78, "energies_of_other_net_spins_above_it_unrelaxed_eV": {"2 μB": 0.58}}, "top_of_the_host's_phonon_bands_in_r²SCAN": "1312 cm⁻¹, from the force constants of a perfect cell of 216 sites. Those lack the long-range field of the longest longitudinal optical waves, which may lie higher, or in a gap. Without that field a gap among the optical bands can also close, and a mode in it then isn't listed.", "local_modes": "In r²SCAN none was found about C#1, whose motion is shared among the host's own modes, or only weakly localised.", "light_atoms_in_r²SCAN": [{"atom": "C#1", "neighbours_Å": {"B#2": 1.546, "B#3": 1.552, "B#4": 1.554}, "principal_axes": [{"axis": "0.78 -0.50 -0.38", "force_constant_eV/Å²": 41.9, "own_wavenumber_cm⁻¹": 974, "quartiles_cm⁻¹": [630, 1060, 1190]}, {"axis": "0.05 0.65 -0.76", "force_constant_eV/Å²": 38.9, "own_wavenumber_cm⁻¹": 939, "quartiles_cm⁻¹": [610, 980, 1160]}, {"axis": "-0.63 -0.57 -0.53", "force_constant_eV/Å²": 16.4, "own_wavenumber_cm⁻¹": 610, "quartiles_cm⁻¹": [440, 530, 670]}]}], "own_wavenumber_of_C#1_along_its_stiffest_axis": {"by_method_cm⁻¹": {"r²SCAN": 974, "HSE06": 968}, "methods'_range_as_%_of_their_mean": 0.6}, "bonds_by_method_Å": {"mean from C#1 to B#2, B#3 and B#4": {"r²SCAN": 1.551, "HSE06": 1.554}}, "host_crystal": {"primitive_cell_Å": ["1.8049 -1.8049 0.0000", "-1.8049 0.0000 -1.8049", "1.8049 1.8049 0.0000"], "supercell_matrices": {"96 sites": [[2, -2, 0], [4, 3, 3], [-2, 1, 3]]}}, "run_times": ["r²SCAN relaxation, force constants and local modes, in VASP, in the small cell (96 atoms): 451 s on 16 vCPUs (AMD EPYC).", "HSE06 relaxation and displacements, in VASP, in the small cell (96 atoms): 655 s on 16 vCPUs (Intel Xeon).", "PBEsol relaxation and displacements, in VASP, in the small cell (96 atoms): 447 s on 16 vCPUs (AMD EPYC).", "RPBE relaxation and displacements, in VASP, in the small cell (96 atoms): 240 s on 16 vCPUs (AMD EPYC).", "r²SCAN single point at another spin, in VASP, in the small cell (96 atoms): 95 s on 16 vCPUs (Intel Xeon)."]}